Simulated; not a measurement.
{"material": "P31c Si₃N₄(10-10) on P4mm BaTiO₃(110)", "family": "junctions of semiconductors and insulators", "design": {"substrate": "BaTiO3", "film": "Si3N4 P31c", "fit": 1}, "method": "One abrupt interface between two stoichiometric slabs in vacuum, at 0 K, with the film strained to the substrate. Indices are on the axes of each space group's standard setting. Each crystal was relaxed beforehand in r²SCAN+rVV10 in VASP. The learned potential PET-MAD ranked its faces and endings, and with D3 chose the arrangement, and but for magnetic metals and some other magnets set the film's thinning and inner displacements and each slab's far face, which DFT holds as they are. r²SCAN+rVV10 in our DFT code (PAW, 480 eV, dipole correction) relaxed up to 6 Å on each side of the interface, and the same atoms of each slab alone, for up to three pairs of endings. The values are those of the pair with the highest work of separation less the cost of its two cuts, which is the potential's less what the bare slabs gain in DFT. Band edges are those of the unstrained bulk crystals in HSE06, plus any spin–orbit shift from r²SCAN in VASP, lined up by the atoms' potentials in each slab's middle, and followed to the interface along any field there.", "check_against_measurements": {"summary": "The valence offsets were compared with published measurements on 103 pairs, whatever face was measured, and the conduction offsets on 40, many of them derived from measured gaps. They were 0.91 and 0.93 eV off (root mean square). Half of the valence offsets were within 0.38 eV, but 19 missed by over 1 eV, and the worst by 3.9 eV. Sorted afterwards, those with a face that is said to be made neutral by a partly filled plane, or with a warning of a field, did no better than predicting no change, and those with a gap of over 6 eV were about 1.2 eV off. The work and the dipole are unchecked. About a fifth of the library was added after this comparison: most of its magnets, ordered alloys and semimetals, every crystal of over 24 atoms, and those with Pr, Nd or a noble gas.", "properties": {"valence offset": {"bar": "missed, with a mean error in a change of 0.92 eV, against a bar of 0.35 and 1.76 for predicting no change", "least_change_taken_as_resolved": "0.95 eV"}, "conduction offset": {"bar": "missed, with a mean error in a change of 0.70 eV, against a bar of 0.35 and 1.42 for predicting no change", "least_change_taken_as_resolved": "0.95 eV"}}}, "warnings": ["Only those faces of Si₃N₄ that have small cells were tried, so it may have one of lower energy.", "Nothing tests how far the two crystals would react in time, or whether this interface could be grown. Other faces, endings or oxygen contents can give very different values."], "caution": "Some of these results are doubtful; see the notes after them.", "substrate": {"formula": "BaTiO3", "space_group": "P4mm", "lattice_lengths_A": [3.976, 3.976, 4.038], "face": "(110)", "cells_in_the_ending": 1, "outer_planes_before_relaxing": "O, BaTiO at 1.4 Å, O₂ at 2.8 Å (the cut goes through a plane of O₂, and leaves it partly filled, with O)", "on_the_relaxed_bare_face": "each element's outermost atom lies at a depth of 0.0 Å for O, 1.0 Å for Ba and 1.2 Å for Ti", "hse06_gap_eV": 3.28, "r2scan_rvv10_gap_without_spin_orbit_coupling_eV": 2.21, "spin_orbit_coupling_included": true, "bare_ionisation_energy_eV": 6.91, "bare_electron_affinity_eV": 3.62}, "film": {"formula": "Si3N4", "space_group": "P31c", "lattice_lengths_A": [7.744, 7.744, 5.614], "face": "(10-10)", "cells_in_the_ending": 1, "outer_planes_before_relaxing": "N₂, Si₂N at 0.5 Å, Si at 1.1 Å, Si at 1.7 Å (the cut goes through a plane of N₄, and leaves it partly filled, with N₂)", "on_the_relaxed_bare_face": "each element's outermost atom lies at a depth of 0.0 Å for N and 0.7 Å for Si", "note": "The lattice lengths are the unstrained crystal's, and the bare levels the strained film's.", "hse06_gap_eV": 6.14, "r2scan_rvv10_gap_without_spin_orbit_coupling_eV": 5.31, "spin_orbit_coupling_included": false, "bare_ionisation_energy_eV": 9.44, "bare_electron_affinity_eV": 3.3}, "fit": "1 cell of Si₃N₄(10-10) on 2 of BaTiO₃(110), with [0001] along [1-10], in 45.4 Å² and 154 atoms; the film is strained by +4.3% and +0.2% in the plane and −1.4% along its normal", "values": {"valence_offset_eV": 2.16, "conduction_offset_eV": 5.02, "work_of_separation_J_per_m2": 2.9, "shortest_distance_across_A": 1.66, "interface_dipole_eV": 4.7, "alignment": "staggered (type II), with the lower conduction edge in BaTiO₃ and the higher valence edge in Si₃N₄"}, "standard_errors": {"valence_offset_eV": 0.06, "conduction_offset_eV": 0.06, "interface_dipole_eV": 0.06}, "definitions": {"valence_offset_eV": "The film's valence edge less the substrate's.", "conduction_offset_eV": "The film's conduction edge less the substrate's.", "work_of_separation_J_per_m2": "The energy to part the interface into two relaxed slabs, with the film still strained.", "shortest_distance_across_A": "The shortest distance between an atom of the substrate and one of the film.", "interface_dipole_eV": "How far joining raises the film's levels against the substrate's, from where a common vacuum level puts them.", "standard_errors": "Rough allowances for tied endings, a field in a slab, charge in r²SCAN's bands or a semimetal's gap on the k-mesh. They aren't statistical, and leave out the method's own error."}, "search": ["the learned potential PET-MAD, with D3's dispersion, relaxed 64 placings of 2 pairs of endings, and has a work of separation of 3.07 J/m² for this one", "BaTiO₃ ends, before relaxing and in one cell of its face, in O, BaTiO at 1.4 Å, O₂ at 2.8 Å (the cut goes through a plane of O₂, and leaves it partly filled, with O)", "Si₃N₄ ends, before relaxing and in one cell of its face, in N₂, Si₂N at 0.5 Å, Si at 1.1 Å, Si at 1.7 Å (the cut goes through a plane of N₄, and leaves it partly filled, with N₂)"], "other_endings": ["in the same DFT with Si₃N₄ ending in Si, SiN at 0.7 Å, N₄ at 1.2 Å, Si at 1.7 Å (the cut goes through a plane of Si₂, and leaves it partly filled, with Si), which ranks 0.42 J/m² behind: valence offset +0.86 eV, conduction offset +3.72 eV, dipole +0.72 eV and work of separation 1.95 J/m², with a bare ionisation energy of 6.77 eV for Si₃N₄ and Si–O nearest across (its joined cell's furthest atom, of Ba, moved 1.48 Å; less sure, for states deep in a bare slab's gap and a rearranged joined cell)"], "bonding": "shortest distance across 1.66 Å (Si–O, the film's atom first); contacts within 1.17 times their covalent radii and 0.7 Å of both atoms' shortest: Si–O 6.6 per nm² at 1.66–1.71 Å, N–Ti 4.4 per nm² at 1.89–1.93 Å, N–Ba 2.2 per nm² at 2.42 Å, Si–Ba 2.2 per nm² at 3.35 Å", "structure": {"cell_A": [[0.0, 5.623, 0.0], [-8.076, 0.0, 0.0], [0.0, 0.0, 53.76]], "symbols": "O Ba Ti O O O Ba Ti O O O Ba Ti O O O Ba Ti O O O Ba Ti O O O Ba Ti O O O Ba Ti O O O Ba Ti O O O Ba Ti O O O Ba Ti O O O Ba Ti O O O Ba Ti O O O Ba Ti O O O Ba Ti O O N N N Si Si Si Si N N N N N Si Si Si Si N N N N N Si Si Si Si N N N N N N Si Si Si Si N N N N N Si Si Si Si N N N N N Si Si Si Si N N N N N N Si Si Si Si N N N N N Si Si Si Si N N N N N Si Si Si Si N N N", "substrate_atoms": 70, "positions_from_the_learned_potential_A": [[-2.06, 1.4, 7.04], [-4.04, 5.62, 8.06], [-1.98, 2.59, 8.31], [-0.07, 2.93, 8.22], [-2.08, 4.35, 9.55], [-2.05, 1.46, 9.71], [-4.02, 2.79, 11.06], [-1.93, 5.54, 11.02], [-0.09, 5.61, 11.02], [-2.06, 1.41, 12.44], [-2.06, 4.22, 12.44], [-4.03, 0.0, 13.85], [-1.95, 2.81, 13.85], [-0.08, 2.81, 13.85], [-2.06, 4.22, 15.26], [-2.06, 1.41, 15.26], [-4.03, 2.81, 16.66], [-1.95, 0.0, 16.66], [-0.08, 0.0, 16.66], [-2.06, 1.41, 18.07], [-2.06, 4.22, 18.07], [-4.03, 0.0, 19.47], [-1.95, 2.81, 19.47], [-0.08, 2.81, 19.47], [-2.07, 4.16, 20.93], [-2.07, 1.36, 20.91], [-4.05, 2.83, 22.35], [-1.97, 0.04, 22.24], [-0.08, 5.57, 22.23], [-2.03, 1.33, 23.7], [-1.95, 4.08, 23.89], [-4.0, 0.03, 25.0], [-2.18, 2.82, 25.32], [-0.17, 2.96, 26.05], [-2.38, 1.27, 26.73], [-6.1, 1.4, 7.04], [-0.0, 5.62, 8.06], [-6.02, 2.59, 8.31], [-4.11, 2.93, 8.22], [-6.12, 4.35, 9.55], [-6.09, 1.46, 9.71], [-8.06, 2.79, 11.06], [-5.97, 5.54, 11.02], [-4.13, 5.61, 11.02], [-6.1, 1.41, 12.44], [-6.1, 4.22, 12.44], [-8.06, 0.0, 13.85], [-5.99, 2.81, 13.85], [-4.12, 2.81, 13.85], [-6.1, 4.22, 15.26], [-6.1, 1.41, 15.26], [-8.06, 2.81, 16.66], [-5.99, 0.0, 16.66], [-4.12, 0.0, 16.66], [-6.1, 1.41, 18.07], [-6.1, 4.22, 18.07], [-8.06, 0.0, 19.47], [-5.99, 2.81, 19.47], [-4.12, 2.81, 19.47], [-6.11, 4.11, 20.94], [-6.08, 1.34, 20.86], [-8.06, 2.85, 22.35], [-6.02, 0.1, 22.23], [-4.11, 5.54, 22.31], [-6.13, 1.27, 23.6], [-6.23, 4.05, 24.14], [-0.07, 0.22, 24.94], [-5.85, 2.95, 25.58], [-4.06, 2.74, 25.06], [-5.9, 1.2, 26.43], [-6.31, 0.81, 46.57], [-3.74, 2.18, 46.72], [-1.07, 1.07, 46.33], [-2.27, 2.06, 46.0], [-4.88, 1.26, 46.03], [-7.66, 0.94, 45.63], [-6.72, 3.78, 44.46], [-7.59, 2.37, 44.42], [-7.62, 5.2, 44.46], [-2.32, 2.9, 44.45], [-4.58, 1.16, 44.28], [-5.11, 3.95, 44.0], [-3.89, 2.66, 43.76], [-0.94, 2.64, 43.42], [-4.96, 5.53, 43.17], [-8.03, 5.49, 42.8], [-1.13, 1.12, 42.55], [-0.6, 3.94, 42.28], [-6.39, 0.14, 42.18], [-3.53, 2.46, 42.08], [-3.66, 5.29, 42.03], [-2.64, 1.02, 41.66], [-3.7, 3.83, 41.06], [-0.65, 3.82, 40.54], [-6.16, 5.44, 40.49], [-5.3, 3.91, 40.29], [-7.85, 5.25, 39.99], [-2.31, 1.02, 39.97], [-2.31, 3.83, 39.98], [-7.85, 2.44, 39.96], [-5.3, 1.1, 39.67], [-6.16, 2.63, 39.46], [-0.65, 1.01, 39.41], [-3.7, 1.02, 38.89], [-2.64, 3.82, 38.28], [-3.66, 2.46, 37.9], [-3.56, 5.25, 37.88], [-6.38, 2.97, 37.78], [-0.58, 1.14, 37.68], [-1.13, 3.93, 37.38], [-7.99, 2.67, 37.14], [-4.98, 2.67, 36.78], [-0.94, 5.48, 36.56], [-3.96, 5.48, 36.2], [-5.17, 1.12, 35.96], [-4.62, 3.95, 35.66], [-2.35, 0.15, 35.57], [-7.6, 2.44, 35.46], [-7.69, 5.27, 35.43], [-6.68, 1.01, 35.06], [-7.74, 3.83, 34.45], [-4.68, 3.82, 33.93], [-2.12, 5.44, 33.88], [-1.26, 3.91, 33.68], [-3.81, 5.25, 33.38], [-6.35, 1.02, 33.36], [-6.35, 3.83, 33.37], [-3.81, 2.44, 33.35], [-1.26, 1.1, 33.06], [-2.12, 2.63, 32.85], [-4.68, 1.01, 32.8], [-7.74, 0.98, 32.25], [-6.7, 3.83, 31.65], [-7.69, 2.44, 31.32], [-7.64, 5.23, 31.23], [-2.35, 2.98, 31.18], [-4.57, 1.18, 31.1], [-5.14, 3.97, 30.78], [-3.95, 2.71, 30.53], [-0.95, 2.59, 30.21], [-4.92, 5.54, 30.01], [-8.02, 5.45, 29.42], [-1.19, 1.1, 29.36], [-0.56, 3.8, 29.08], [-6.32, 0.29, 29.1], [-3.6, 2.53, 28.83], [-3.65, 5.39, 28.81], [-2.64, 1.13, 28.35], [-3.74, 3.96, 27.87], [-0.7, 3.89, 27.37], [-6.28, 5.58, 27.45], [-5.29, 4.17, 26.99], [-7.94, 5.34, 27.34], [-2.37, 3.99, 26.81]], "relaxed_positions_A": [[-2.06, 1.4, 7.04], [-4.04, 5.62, 8.06], [-1.98, 2.59, 8.31], [-0.07, 2.93, 8.22], [-2.08, 4.35, 9.55], [-2.05, 1.46, 9.71], [-4.02, 2.79, 11.06], [-1.93, 5.54, 11.02], [-0.09, 5.61, 11.02], [-2.06, 1.41, 12.44], [-2.06, 4.22, 12.44], [-4.03, 0.0, 13.85], [-1.95, 2.81, 13.85], [-0.08, 2.81, 13.85], [-2.06, 4.22, 15.26], [-2.06, 1.41, 15.26], [-4.03, 2.81, 16.66], [-1.95, 0.0, 16.66], [-0.08, 0.0, 16.66], [-2.06, 1.41, 18.07], [-2.06, 4.22, 18.07], [-4.03, 0.0, 19.47], [-1.95, 2.81, 19.47], [-0.08, 2.81, 19.47], [-2.07, 4.15, 20.9], [-2.07, 1.35, 20.89], [-4.04, 2.82, 22.35], [-1.96, 0.03, 22.26], [-0.08, 5.57, 22.21], [-2.04, 1.34, 23.66], [-1.96, 4.11, 23.84], [-3.99, 0.06, 25.0], [-2.19, 2.85, 25.34], [-0.19, 2.98, 26.04], [-2.39, 1.3, 26.72], [-6.1, 1.4, 7.04], [-0.0, 5.62, 8.06], [-6.02, 2.59, 8.31], [-4.11, 2.93, 8.22], [-6.12, 4.35, 9.55], [-6.09, 1.46, 9.71], [-8.06, 2.79, 11.06], [-5.97, 5.54, 11.02], [-4.13, 5.61, 11.02], [-6.1, 1.41, 12.44], [-6.1, 4.22, 12.44], [-8.06, 0.0, 13.85], [-5.99, 2.81, 13.85], [-4.12, 2.81, 13.85], [-6.1, 4.22, 15.26], [-6.1, 1.41, 15.26], [-8.06, 2.81, 16.66], [-5.99, 0.0, 16.66], [-4.12, 0.0, 16.66], [-6.1, 1.41, 18.07], [-6.1, 4.22, 18.07], [-8.06, 0.0, 19.47], [-5.99, 2.81, 19.47], [-4.12, 2.81, 19.47], [-6.12, 4.1, 20.92], [-6.08, 1.33, 20.84], [-8.07, 2.85, 22.35], [-6.01, 0.09, 22.22], [-4.12, 5.53, 22.28], [-6.12, 1.28, 23.56], [-6.25, 4.06, 24.14], [-0.07, 0.26, 24.92], [-5.84, 2.99, 25.59], [-4.06, 2.77, 25.05], [-5.9, 1.23, 26.41], [-6.3, 0.84, 46.59], [-3.73, 2.21, 46.73], [-1.06, 1.1, 46.34], [-2.27, 2.09, 46.02], [-4.87, 1.29, 46.04], [-7.65, 0.97, 45.65], [-6.72, 3.81, 44.47], [-7.58, 2.4, 44.43], [-7.61, 5.23, 44.47], [-2.31, 2.93, 44.47], [-4.58, 1.19, 44.29], [-5.11, 3.98, 44.01], [-3.89, 2.69, 43.78], [-0.93, 2.66, 43.43], [-4.95, 5.56, 43.18], [-8.02, 5.52, 42.81], [-1.13, 1.15, 42.57], [-0.59, 3.97, 42.29], [-6.39, 0.17, 42.2], [-3.53, 2.49, 42.1], [-3.66, 5.32, 42.05], [-2.63, 1.05, 41.68], [-3.69, 3.86, 41.07], [-0.64, 3.85, 40.55], [-6.15, 5.47, 40.51], [-5.29, 3.94, 40.31], [-7.84, 5.28, 40.01], [-2.3, 1.05, 39.99], [-2.3, 3.86, 39.99], [-7.84, 2.47, 39.97], [-5.29, 1.13, 39.68], [-6.15, 2.66, 39.48], [-0.64, 1.04, 39.43], [-3.69, 1.05, 38.91], [-2.64, 3.85, 38.29], [-3.65, 2.49, 37.92], [-3.55, 5.28, 37.89], [-6.38, 3.0, 37.79], [-0.57, 1.17, 37.7], [-1.12, 3.96, 37.4], [-7.99, 2.7, 37.16], [-4.98, 2.7, 36.8], [-0.93, 5.51, 36.58], [-3.95, 5.51, 36.21], [-5.16, 1.15, 35.97], [-4.61, 3.98, 35.68], [-2.34, 0.18, 35.58], [-7.6, 2.47, 35.47], [-7.69, 5.3, 35.45], [-6.68, 1.04, 35.08], [-7.73, 3.86, 34.46], [-4.68, 3.85, 33.94], [-2.11, 5.47, 33.9], [-1.26, 3.94, 33.7], [-3.81, 5.28, 33.4], [-6.34, 1.05, 33.38], [-6.34, 3.86, 33.38], [-3.81, 2.47, 33.36], [-1.26, 1.13, 33.07], [-2.11, 2.66, 32.87], [-4.68, 1.04, 32.82], [-7.73, 1.01, 32.28], [-6.69, 3.86, 31.67], [-7.68, 2.47, 31.32], [-7.63, 5.26, 31.24], [-2.34, 2.99, 31.18], [-4.57, 1.21, 31.11], [-5.14, 3.99, 30.79], [-3.94, 2.74, 30.55], [-0.94, 2.62, 30.21], [-4.92, 5.56, 30.02], [-8.01, 5.48, 29.47], [-1.17, 1.13, 29.34], [-0.55, 3.84, 29.08], [-6.32, 0.28, 29.1], [-3.59, 2.56, 28.83], [-3.65, 5.42, 28.81], [-2.63, 1.16, 28.36], [-3.74, 3.98, 27.88], [-0.69, 3.93, 27.37], [-6.29, 5.61, 27.44], [-5.27, 4.2, 26.99], [-7.93, 5.36, 27.27], [-2.37, 4.03, 26.8]], "largest_force_eV_per_A": 0.021}, "notes_on_the_results": {"warnings": ["BaTiO₃'s bare levels, and so the dipole, are those of its partly filled plane, and may be far from a real surface's. So may the line-up, where the crystals hardly bond.", "The slab of Si₃N₄ carries a field, by which its levels are put 0.37 eV higher at the interface than in its middle. The values are less sure for that.", "Alone, the slab of Si₃N₄ has states deep in its gap, as a face that isn't fully reconstructed does. Its bare levels, the dipole and the work may therefore be far from a real surface's, and so may the line-up where the crystals hardly bond."]}, "run_times": ["structure search with the learned potential PET-MAD and D3 (154 atoms): 783 s on 16 vCPUs (AMD EPYC).", "r²SCAN+rVV10 potentials and edges of a bulk crystal in our DFT code, 2 runs (5 to 28 atoms): 7 to 8 s each on 16 vCPUs (AMD EPYC, Intel Xeon).", "HSE06 band edges of a bulk crystal in our DFT code, 2 runs (5 to 28 atoms): 12 to 14 s each on 16 vCPUs (AMD EPYC, Intel Xeon).", "r²SCAN+rVV10 relaxation of a slab in our DFT code, 5 runs (70 to 154 atoms): 53 to 343 s each on 16 vCPUs (AMD EPYC).", "r²SCAN+rVV10 single point of a slab in our DFT code, 5 runs (70 to 154 atoms): 49 to 213 s each on 16 vCPUs (AMD EPYC, Intel Xeon)."]}